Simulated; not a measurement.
{"reaction": "MoHCl4 + SiH4 → MoH2Cl3 + SiH3Cl", "what": "Exchange of ligands in the gas: Cl on Mo changes places with H on the Si of SiH4.", "about": "One reaction of two uncharged molecules in the gas. The first is a precursor for atomic layer or chemical vapour deposition, a fragment of one or the product of its earlier exchanges, and the other a co-reactant, etchant, by-product or radical that it may meet. Such reactions run where doses overlap, and are only analogues of those on a surface. The reaction was listed by rule, so the same pair may react faster in another way, and its molecules may never have been made. Each is taken as a monomer, though some, such as BH3 and many of Al's, dimerise. Formulas show which atoms are joined, and no multiple bonds.", "method": {"program": "PySCF 2.15.1, in Gaussian basis sets with density fitting. Elements beyond Kr have scalar-relativistic core potentials, and lighter ones no relativity.", "search": "The learned potential OrbMol-v2 searched each molecule's shapes, conformers and spins. It sought the path from random guesses with the bonds half made, and by drawing the free molecules together, and followed each saddle down on both sides. Isomers of one complex are taken to interconvert freely.", "structures": "The lowest few forms of each molecule and the lowest path's saddles were relaxed in ωB97X-D3(BJ), in def2-TZVP with def2-SVP on C and H. So were that path's intermediates, and the reactants' complex and the deepest one where the potential binds them by over 34 kJ/mol, in one whole spin. That functional also gave the harmonic vibrations (by finite differences), the dipoles, the Mayer bond orders and the Hirshfeld charges, whose free atoms are spherical, spin-restricted Hartree–Fock ones. A structure that is marked as repeated is ωB97X-V's instead, as are its vibrations.", "energies": "Single points on those structures in def2-TZVPD, with no counterpoise correction. ωB97M-V is the main method, and each molecule has the spin that is lowest in it. Open shells are unrestricted, and so is a singlet saddle, pair's complex or molecule with a partly filled d shell, where ωB97X-D3(BJ) finds that lower. Those states were tested for stability only in that functional, from which the others start. The d⁰ molecules of Cr, Ru and Os were tested too, unless a doubt says otherwise, but are taken as open shells only where all four functionals prefer that by 8 kJ/mol or more, since exact exchange favours it. Other singlet molecules are restricted and untested. r²SCAN has no exact exchange, and usually puts barriers too low. Spin–orbit coupling is left out, but for the levels of free O, OH and halogen atoms, which are from separate first-order PBE0 runs in our DFT code.", "CCSD(T)": "On restricted Hartree–Fock orbitals with a frozen core, in def2-TZVPP, plus MP2's change on going to def2-QZVPP. It isn't extrapolated to a complete basis. Transition metals' outer s and p shells, and the d shells of Ga to Br and In to I, are correlated in these valence bases with no counterpoise correction, which overbinds their saddles and complexes (by up to 26 kJ/mol, or 39%, in a few tests in MP2).", "thermal_terms": "Ideal gases at 1 bar, of rigid rotors with unscaled harmonic vibrations, each in one conformer. The entropy of modes under about 100 cm⁻¹ is damped by Grimme's formula. All the methods share these terms.", "rates": "Transition-state theory from the free reactants over each saddle, with Eckart's tunnelling. That is in series with their meeting, as hard spheres 5 Å across, and with the products' parting, by detailed balance with such a meeting (or for a single product, with its falling apart at kT/h). They're forward rates, in the limit of high pressure, with any complex in a steady state. An error of 10 kJ/mol changes one eightfold at 300 °C. The shared entropies' error can be tenfold too, and isn't in the spread."}, "known_errors": ["Against measurements on small molecules, ωB97M-V missed three of our five marks. Its reaction enthalpies are off by 7 kJ/mol on average (8%) in 27 cases with no transition metal, which passed, and by 20 (24%) in 14 with one, which missed. Its 16 rates of abstraction are off threefold on average, which passed. Its 12 other rates are off twentyfold, and their changes between like cases by 106%, which missed. The worst are its only two of transition metals: Ti(NMe2)4 with NH3 is ten million times too slow, for no known reason, and Fe(CO)4 with H2, which changes spin, 20,000 times too fast. Its 20 activation energies are off by 7 kJ/mol (42%), which missed. In that order CCSD(T), which lacks that Ti case, is off by 6%, 16%, elevenfold, eightfold and 21%. Four more cases have no calculated rate. Nearly all the rates are of silanes and germanes, and none is of Mo, W, Ru, Rh or Ir, nor of an exchange between centres, a silylation, an addition to an oxo or a transfer of O.", "In 47 random cases with a rate, most of them small, a separate search from other random starts gave one over ten times higher in 1 (2%), by 300,000 times, and over ten times lower in 2.", "DFT refines only the potential's lowest saddle for a stage, unless that fails. "], "molecules": {"MoHCl4": {"spin": "doublet", "reacting_bonds": ["Mo–Cl 2.26 Å, order 1.12"], "charges_e": ["Mo +0.61"], "dipole_D": 0.03, "symmetry_number": 2}, "SiH4": {"spin": "singlet", "reacting_bonds": ["Si–H 1.48 Å, order 0.96"], "charges_e": ["Si +0.29"], "dipole_D": 0.0, "symmetry_number": 12}, "MoH2Cl3": {"spin": "doublet", "reacting_bonds": ["Mo–H 1.64 Å, order 0.83"], "charges_e": ["Mo +0.56"], "dipole_D": 0.75, "symmetry_number": 1}, "SiH3Cl": {"spin": "singlet", "reacting_bonds": ["Si–Cl 2.05 Å, order 1.13"], "charges_e": ["Si +0.34"], "dipole_D": 1.34, "symmetry_number": 3}}, "reaction_enthalpy_at_298_K_kJ_mol": {"ωB97M-V": -48.9, "PW6B95-D3(BJ)": -31.7, "PBE0-D3(BJ)": -35.4, "r²SCAN-D4": -20.8, "CCSD(T)": -41.5, "range": "28.1 kJ/mol, 79% of their mean size", "signs": "agree"}, "of_which_zero_point_kJ_mol": -2.1, "reaction_entropy_at_298_K_J_mol_K": 28.0, "ωB97M-V_reaction_free_energy_at_1_bar_kJ_mol": {"100 °C": -59.5, "200 °C": -62.6, "300 °C": -65.8, "400 °C": -69.1}, "paths": [{"whole_spin": "doublet", "tries": 192, "path": "The lowest found. A lower one may exist.", "stages": [{"repeated": "So it was repeated in ωB97X-V, which gave any structure and vibrations here. ", "saddle_between": "the reactants' complex and the products' complex, by descents in DFT", "imaginary_mode_cm-1": "160i", "enthalpy_over_the_free_reactants_at_298_K_kJ_mol": {"ωB97M-V": 37.5, "PW6B95-D3(BJ)": 33.7, "PBE0-D3(BJ)": 32.8, "r²SCAN-D4": 42.6, "CCSD(T)": 39.3, "range": "9.8 kJ/mol, 26% of their mean size", "signs": "agree"}, "of_which_zero_point_kJ_mol": 7.4, "entropy_at_298_K_J_mol_K": -158.4, "parting": ["Mo–Cl 2.44 Å, order 0.72", "Si–H 1.77 Å, order 0.32"], "forming": ["Mo–H 1.71 Å, order 0.58", "Si–Cl 2.52 Å, order 0.44"], "other_bonds_between_the_two": ["Mo–Si 2.98 Å, order 0.29", "Cl–Si 2.82 Å, order 0.19"], "charge_on_the_first_reactants_atoms_e": -0.05, "spin_on_them": 1.0, "structure_Å": "Mo 0.00 0.00 0.00; Cl -1.97 -1.02 0.30; Cl 2.25 -0.36 0.58; Cl -0.19 0.95 2.24; Cl 0.34 -0.50 -2.16; H -0.96 1.28 -0.38; Si 1.55 2.33 1.04; H 0.57 1.60 -0.23; H 2.50 2.55 -0.07; H 0.62 3.48 1.12; H 2.33 2.11 2.27"}]}], "rates": {"°C": [100, 200, 300, 400], "log10_rate_constant_cm3_per_molecule_and_s": {"ωB97M-V": [-19.9, -18.6, -17.7, -17.1], "PW6B95-D3(BJ)": [-19.4, -18.2, -17.4, -16.8], "PBE0-D3(BJ)": [-19.3, -18.1, -17.3, -16.7], "r²SCAN-D4": [-20.6, -19.2, -18.2, -17.4], "CCSD(T)": [-20.2, -18.8, -17.9, -17.2], "range": [1.3, 1.1, 0.9, 0.7]}, "ωB97M-V_log10_chance_per_collision": [-10.5, -9.3, -8.4, -7.8], "ωB97M-V_limited_at_300_°C_by": "a saddle", "ωB97M-V_tunnelling_factor_at_the_highest_saddle": [1.0, 1.0, 1.0, 1.0]}, "run_times": ["search over shapes, conformers and spins, with the learned potential OrbMol-v2, 4 runs (5 to 6 atoms): 12 to 22 s each on 4 vCPUs (AMD EPYC, Intel Xeon).", "ωB97X-D3(BJ) relaxations and vibrations, and single points in four functionals, in PySCF, 3 runs (6 atoms): 811 to 1,041 s each on 16 vCPUs (AMD EPYC).", "ωB97X-D3(BJ) relaxations and vibrations, and single points in four functionals, in PySCF, 2 runs (5 atoms): 24 to 37 s each on 4 vCPUs (AMD EPYC).", "search for a reaction's path, with the learned potential OrbMol-v2, 2 runs (11 atoms): 134 to 406 s each on 16 vCPUs (AMD EPYC, Intel Xeon).", "ωB97X-D3(BJ) saddle search and vibrations, and single points in four functionals, in PySCF (11 atoms): 6,016 s on 8 vCPUs (AMD EPYC).", "ωB97X-V saddle search and vibrations, and single points in four functionals, in PySCF (11 atoms): 3,677 s on 32 vCPUs (AMD EPYC).", "CCSD(T) in a triple-zeta basis, and MP2 in that and a quadruple-zeta one, in PySCF (11 atoms): 9,688 s on 32 vCPUs (AMD EPYC).", "CCSD(T) in a triple-zeta basis, and MP2 in that and a quadruple-zeta one, in PySCF (6 atoms): 1,806 s on 16 vCPUs (AMD EPYC).", "CCSD(T) in a triple-zeta basis, and MP2 in that and a quadruple-zeta one, in PySCF, 2 runs (5 atoms): 24 to 38 s each on 4 vCPUs (AMD EPYC).", "search for forms with the ligands in other places, with the learned potential OrbMol-v2 (6 atoms): 32 s on 4 vCPUs (AMD EPYC).", "CCSD(T) in a triple-zeta basis, and MP2 in that and a quadruple-zeta one, in PySCF (6 atoms): 1,511 s on 8 vCPUs (AMD EPYC)."]}